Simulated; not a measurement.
{"formula": "CaAg2P4O12", "space_group": "P4/nbm", "property": "Bader charges", "method": {"name": "r²SCAN, with Bader's analysis of the density", "program": "our DFT code", "known_error": "In our tests on over 100 crystals, our DFT code's and VASP's mean charges of an element differed by 0.01 e in the median, and by about 0.3 e at most, in perchlorates, where our DFT code's match a calculation with all the electrons."}, "notes": ["Sites are numbered by element in the order of the structure's list, and are given only where an element's atoms differ by 0.05 e or more.", "A Bader charge is not an oxidation state: in a salt it's usually smaller, and in an alloy it also counts how the atoms share the space.", "Our own script averages the atoms' charges, and gives any maximum of the density on a bond between two like atoms of a non-metal or metalloid to those atoms.", "The remaining notes are on the crystal's structure and ground state.", "r²SCAN puts Cu's and Ag's filled d levels too high, so such a compound's gap is typically 0.8 to 1.5 eV too narrow, and can close."], "structure": {"origin_choice": 2, "cell": {"a": 9.749, "c": 5.082}, "sites": [["Ag", "4e", 0, 0, 0], ["Ca", "2a", 0.25, 0.25, 0], ["P", "8l", 0.532, 0.25, 0.5], ["O", "8m", 0.1362, 0.8638, 0.3855], ["O", "16n", 0.0443, 0.1956, 0.2691]], "relaxed_in": "r²SCAN", "starting_structure": "a guess, made by putting other elements into another crystal's structure, and relaxing or resizing it with learned potentials"}, "values": {"mean_charges_e": {"Ag": 0.76, "Ca": 1.72, "P": 3.86, "O": -1.56}, "charges_of_unlike_sites_e": {"O1": -1.61, "O2": -1.53}, "mean_basin_volumes_Å3": {"Ag": 18.6, "Ca": 11.9, "P": 2.9, "O": 14.7}}, "ground_state": {"method": "r²SCAN", "program": "our DFT code", "energy_above_hull_meV_per_atom": 7, "magnetic_order": "none"}, "run_times": {"this_property": ["Our DFT code, r²SCAN single point with Bader charges (38 atoms, 80 k-points): 31 s on 16 vCPUs (AMD EPYC)."]}}